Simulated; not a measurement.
{"formula": "Ba7H12At2", "space_group": "P-6", "property": "orbital make-up of the electronic states", "method": {"name": "r²SCAN, with Löwdin's projections of the states", "program": "our DFT code", "known_error": "In our tests on 61 crystals, our DFT code and VASP agreed within 0.05 eV on a centre and 1 point on a share nine times in ten, but another choice of orbitals often changes a share by 10 to 60% of itself, and typically moves a centre by 0.1 eV, or by 0.3 for an early metal's d and 0.7 for a metal's p."}, "notes": ["Our DFT code projects the states on free atoms' orbitals, made orthogonal by Löwdin's method, and our own script averages over energy, so counts and shares are approximate.", "A shell's centre is the mean energy of the middle 80% of its filled states, over all its element's atoms, and its marks are the means around their 10% and 90% points. Its count includes its share of the bonds, so a formally empty shell has one too.", "Energies are from the valence-band top, and states are counted down to −12 eV, or −17 for Ba 5p and At 6p. A shell may have gaps between its marks, so its centre is a mean and needn't be a level. Weight in a distant band can pull a mark far out, and the centre too.", "The shares of the highest filled and the lowest empty state are means over any states that are degenerate with them. Those within 0.3 eV can differ, since a flatter band nearby can outweigh that state.", "The rest of the states lies in shells that aren't named, such as most elements' outer s, or in no orbital, as between the atoms. Most metals' empty p shells aren't projected on, so their neighbours' counts and shares take in part of that weight.", "The empty d shell of Ba is projected on for the shares, and not for the counts.", "The d shell of Ba is wide enough to take in part of the neighbours' states, so its weight in the filled states can be too high.", "These states are calculated without spin–orbit coupling, which would split At 6p and Ba 5p.", "The remaining notes are on the crystal's structure and ground state.", "Nearly all the compounds of At from which the hull is built are copies of like elements' compounds, so a missing competing phase is likelier than usual.", "Spin–orbit coupling, left out unless a result names it, is strong in At. In our r²SCAN tests it raised four astatides' formation energies by 0.2 eV per At atom, lowered KAtF₄'s by as much, and narrowed the astatides' gaps by up to 0.9 eV.", "The gap in r²SCAN is typically 20 to 30% too narrow, by our tests.", "With spin–orbit coupling a gap in r²SCAN is usually too narrow, so it needn't be nearer the real one than the gap without."], "values": {"filled_shells": {"Ba 5p": {"electrons_per_atom": 6.0, "centre_eV": -11.86, "lower_mark_eV": -12.2, "upper_mark_eV": -11.6}, "H 1s": {"electrons_per_atom": 1.6, "centre_eV": -1.02, "lower_mark_eV": -1.9, "upper_mark_eV": -0.5}, "At 6p": {"electrons_per_atom": 5.7, "centre_eV": -2.01, "lower_mark_eV": -2.8, "upper_mark_eV": -0.9}}, "shares_within_0.3_eV_of_the_valence_band_top_percent": {"H 1s": 62, "At 6p": 17, "Ba 5d": 14, "the rest": 7}, "shares_within_0.3_eV_of_the_conduction_band_bottom_percent": {"Ba 5d": 86, "H 1s": 2, "At 6p": 1, "the rest": 11}, "shares_of_the_highest_filled_state_percent": {"H 1s": 62, "At 6p": 20, "Ba 5d": 11, "the rest": 7}, "shares_of_the_lowest_empty_state_percent": {"Ba 5d": 90, "H 1s": 1, "the rest": 9}}, "structure": {"cell": {"a": 10.856, "c": 4.454}, "sites": [["Ba", "1a", 0, 0, 0], ["Ba", "3j", 0.3987, 0.0847, 0], ["Ba", "3k", 0.095, 0.7142, 0.5], ["H", "3j", 0.1299, 0.2718, 0], ["H", "3j", 0.4228, 0.3559, 0], ["H", "3k", 0.0546, 0.4415, 0.5], ["H", "3k", 0.208, 0.0929, 0.5], ["At", "1c", "1/3", "2/3", 0], ["At", "1f", "2/3", "1/3", 0.5]], "relaxed_in": "r²SCAN", "starting_structure": "a guess, made by putting other elements into another crystal's structure, with its cell estimated from like compounds, by learned potentials and a fit to DFT's volumes"}, "ground_state": {"method": "r²SCAN", "program": "our DFT code", "energy_above_hull_meV_per_atom": 11, "magnetic_order": "none"}, "notes_on_the_results": {"notes": ["The highest energy at which Ba 5p holds most of the states is −11.57 eV, and the next band begins 8.40 eV above that."]}, "run_times": {"this_property": ["Our DFT code, r²SCAN single point with density of states, 2 runs (21 atoms, 54 k-points, 468-point k-mesh for the density of states): 24 to 66 s each on 16 vCPUs.", "Of these, the runs added for the analysis of the shells (methods run: r²SCAN) used 18 vCPU-minutes.", "Of these, the runs added for the analysis of the band edges (methods run: r²SCAN) used 6.4 vCPU-minutes.", "A calculation may also rest on runs that weren't added for it."]}}